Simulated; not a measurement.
{"material": "P4₂/mnm MgF₂(100) on Pnma CaSc₂O₄(001)", "family": "junctions of semiconductors and insulators", "design": {"substrate": "CaSc2O4", "film": "MgF2", "fit": 1}, "method": "One abrupt interface between two stoichiometric slabs in vacuum, at 0 K, with the film strained to the substrate. Indices are on the axes of each space group's standard setting. Each crystal was relaxed beforehand in r²SCAN+rVV10 in VASP. The learned potential PET-MAD ranked its faces and endings, and with D3 chose the arrangement, and but for magnetic metals and some other magnets set the film's thinning and inner displacements and each slab's far face, which DFT holds as they are. r²SCAN+rVV10 in our DFT code (PAW, 480 eV, dipole correction) relaxed up to 6 Å on each side of the interface, and the same atoms of each slab alone, for up to three pairs of endings. The values are those of the pair with the highest work of separation less the cost of its two cuts, which is the potential's less what the bare slabs gain in DFT. Band edges are those of the unstrained bulk crystals in HSE06, plus any spin–orbit shift from r²SCAN in VASP, lined up by the atoms' potentials in each slab's middle, and followed to the interface along any field there.", "check_against_measurements": {"summary": "The valence offsets were compared with published measurements on 103 pairs, whatever face was measured, and the conduction offsets on 40, many of them derived from measured gaps. They were 0.91 and 0.93 eV off (root mean square). Half of the valence offsets were within 0.38 eV, but 19 missed by over 1 eV, and the worst by 3.9 eV. Sorted afterwards, those with a face that is said to be made neutral by a partly filled plane, or with a warning of a field, did no better than predicting no change, and those with a gap of over 6 eV were about 1.2 eV off. The work and the dipole are unchecked. About a fifth of the library was added after this comparison: most of its magnets, ordered alloys and semimetals, every crystal of over 24 atoms, and those with Pr, Nd or a noble gas.", "properties": {"valence offset": {"bar": "missed, with a mean error in a change of 0.92 eV, against a bar of 0.35 and 1.76 for predicting no change", "least_change_taken_as_resolved": "0.95 eV"}, "conduction offset": {"bar": "missed, with a mean error in a change of 0.70 eV, against a bar of 0.35 and 1.42 for predicting no change", "least_change_taken_as_resolved": "0.95 eV"}}}, "warnings": ["Only those faces of CaSc₂O₄ that have small cells were tried, so it may have one of lower energy.", "Nothing tests how far the two crystals would react in time, or whether this interface could be grown. Other faces, endings or oxygen contents can give very different values."], "caution": "Some of these results are doubtful; see the notes after them.", "substrate": {"formula": "CaSc2O4", "space_group": "Pnma", "lattice_lengths_A": [9.422, 3.139, 11.103], "face": "(001)", "cells_in_the_ending": 1, "outer_planes_before_relaxing": "O, CaO at 0.6 Å, Sc₂ at 1.2 Å, O at 1.6 Å", "on_the_relaxed_bare_face": "each element's outermost atom lies at a depth of 0.0 Å for O, 0.8 Å for Ca and 0.9 Å for Sc", "hse06_gap_eV": 5.2, "r2scan_rvv10_gap_without_spin_orbit_coupling_eV": 3.99, "spin_orbit_coupling_included": false, "bare_ionisation_energy_eV": 6.77, "bare_electron_affinity_eV": 1.58}, "film": {"formula": "MgF2", "space_group": "P4_2/mnm", "lattice_lengths_A": [4.586, 4.586, 3.027], "face": "(100)", "cells_in_the_ending": 1, "outer_planes_before_relaxing": "F, Mg at 0.9 Å, F at 1.8 Å, F at 2.3 Å", "on_the_relaxed_bare_face": "each element's outermost atom lies at a depth of 0.0 Å for F and 0.9 Å for Mg", "note": "The lattice lengths are the unstrained crystal's, and the bare levels the strained film's.", "hse06_gap_eV": 9.63, "r2scan_rvv10_gap_without_spin_orbit_coupling_eV": 8.14, "spin_orbit_coupling_included": false, "bare_ionisation_energy_eV": 11.45, "bare_electron_affinity_eV": 1.82}, "fit": "2 cells of MgF₂(100) on 1 of CaSc₂O₄(001), with [001] along [010], in 29.6 Å² and 104 atoms; the film is strained by +3.7% and +2.7% in the plane and −3.2% along its normal", "values": {"valence_offset_eV": -3.47, "conduction_offset_eV": 0.97, "work_of_separation_J_per_m2": 1.82, "shortest_distance_across_A": 2.15, "interface_dipole_eV": 1.21, "alignment": "straddling (type I), with the lower conduction edge in CaSc₂O₄ and the higher valence edge in CaSc₂O₄"}, "standard_errors": {}, "definitions": {"valence_offset_eV": "The film's valence edge less the substrate's.", "conduction_offset_eV": "The film's conduction edge less the substrate's.", "work_of_separation_J_per_m2": "The energy to part the interface into two relaxed slabs, with the film still strained.", "shortest_distance_across_A": "The shortest distance between an atom of the substrate and one of the film.", "interface_dipole_eV": "How far joining raises the film's levels against the substrate's, from where a common vacuum level puts them."}, "search": ["the learned potential PET-MAD, with D3's dispersion, relaxed 32 placings, and has a work of separation of 1.95 J/m² for this one", "CaSc₂O₄ ends, before relaxing and in one cell of its face, in O, CaO at 0.6 Å, Sc₂ at 1.2 Å, O at 1.6 Å", "MgF₂ ends, before relaxing and in one cell of its face, in F, Mg at 0.9 Å, F at 1.8 Å, F at 2.3 Å"], "other_endings": [], "bonding": "shortest distance across 2.15 Å (Mg–O, the film's atom first); contacts within 1.17 times their covalent radii and 0.7 Å of both atoms' shortest: Mg–O 6.8 per nm² at 2.15 Å, F–Sc 3.4 per nm² at 2.16 Å, F–Ca 6.8 per nm² at 2.24 Å", "structure": {"cell_A": [[3.139, 0.0, 0.0], [0.0, 9.422, 0.0], [0.0, 0.0, 53.76]], "symbols": "O O Ca Sc Sc O O O O Sc Sc Ca O O O O Ca Sc Sc O O O O Sc Sc Ca O O O O Ca Sc Sc O O O O Sc Sc Ca O O O O Ca Sc Sc O O O O Sc Sc Ca O O F Mg F F Mg F F Mg F F Mg F F Mg F F Mg F F Mg F F Mg F F Mg F F Mg F F Mg F F Mg F F Mg F F Mg F F Mg F F Mg F", "substrate_atoms": 56, "positions_from_the_learned_potential_A": [[2.36, 0.22, 7.11], [0.79, 6.76, 7.69], [2.36, 2.31, 7.87], [2.36, 5.64, 8.17], [0.79, 8.82, 8.03], [0.79, 4.05, 8.22], [0.79, 1.34, 9.22], [2.36, 8.34, 9.64], [2.36, 5.46, 10.16], [2.36, 0.75, 10.57], [0.79, 4.04, 10.57], [0.78, 7.19, 10.96], [2.36, 2.82, 11.25], [0.79, 0.24, 11.78], [0.78, 4.91, 12.47], [2.35, 7.46, 12.95], [0.78, 2.41, 13.16], [0.78, 8.75, 13.62], [2.35, 5.46, 13.68], [2.35, 0.75, 14.02], [2.35, 3.54, 14.6], [0.78, 5.88, 15.13], [0.78, 8.67, 15.71], [0.78, 3.96, 16.05], [2.35, 0.67, 16.11], [2.35, 7.01, 16.56], [0.78, 1.96, 16.78], [2.35, 4.51, 17.26], [2.35, 9.23, 18.02], [0.78, 6.67, 18.5], [2.35, 2.3, 18.72], [2.35, 5.38, 19.17], [0.78, 8.67, 19.23], [0.78, 3.96, 19.57], [0.78, 1.17, 20.15], [2.35, 8.25, 20.68], [2.35, 5.47, 21.26], [2.35, 0.75, 21.6], [0.78, 4.04, 21.66], [0.78, 7.12, 22.12], [2.35, 2.75, 22.33], [0.78, 0.2, 22.81], [0.78, 4.92, 23.54], [2.35, 7.46, 24.04], [0.79, 2.39, 24.27], [0.78, 8.75, 24.73], [2.35, 5.47, 24.74], [2.35, 0.76, 25.08], [2.35, 3.58, 25.67], [0.79, 5.86, 26.2], [0.78, 8.68, 26.8], [0.79, 3.93, 27.1], [2.35, 0.77, 27.14], [2.36, 6.98, 27.59], [0.78, 1.96, 27.55], [2.36, 4.48, 28.5], [0.78, 2.35, 46.65], [2.35, 1.78, 45.69], [0.78, 0.7, 44.85], [2.35, 3.13, 44.29], [0.78, 4.06, 43.42], [2.35, 0.28, 42.55], [0.78, 2.63, 42.07], [2.35, 1.71, 41.19], [0.78, 0.78, 40.32], [2.35, 3.13, 39.83], [0.78, 4.06, 38.97], [2.35, 0.28, 38.1], [0.78, 2.63, 37.62], [2.35, 1.71, 36.75], [0.78, 0.78, 35.88], [2.35, 3.13, 35.4], [0.78, 4.06, 34.53], [2.36, 0.28, 33.6], [0.78, 2.65, 33.14], [2.35, 1.76, 32.24], [0.78, 0.88, 31.31], [2.35, 3.22, 30.84], [0.78, 4.19, 29.95], [2.35, 9.31, 29.11], [0.78, 7.06, 46.65], [2.35, 6.49, 45.69], [0.78, 5.41, 44.85], [2.35, 7.84, 44.29], [0.78, 8.78, 43.42], [2.35, 4.99, 42.55], [0.78, 7.34, 42.07], [2.35, 6.42, 41.19], [0.78, 5.49, 40.32], [2.35, 7.84, 39.83], [0.78, 8.77, 38.97], [2.35, 4.99, 38.1], [0.78, 7.34, 37.62], [2.35, 6.42, 36.75], [0.78, 5.49, 35.88], [2.35, 7.84, 35.4], [0.78, 8.77, 34.53], [2.35, 4.93, 33.63], [0.78, 7.25, 33.27], [2.35, 6.4, 32.36], [0.78, 5.53, 31.38], [2.35, 7.96, 31.21], [0.78, 8.68, 30.22], [0.78, 7.04, 29.18]], "relaxed_positions_A": [[2.36, 0.22, 7.11], [0.79, 6.76, 7.69], [2.36, 2.31, 7.87], [2.36, 5.64, 8.17], [0.79, 8.82, 8.03], [0.79, 4.05, 8.22], [0.79, 1.34, 9.22], [2.36, 8.34, 9.64], [2.36, 5.46, 10.16], [2.36, 0.75, 10.57], [0.79, 4.04, 10.57], [0.78, 7.19, 10.96], [2.36, 2.82, 11.25], [0.79, 0.24, 11.78], [0.78, 4.91, 12.47], [2.35, 7.46, 12.95], [0.78, 2.41, 13.16], [0.78, 8.75, 13.62], [2.35, 5.46, 13.68], [2.35, 0.75, 14.02], [2.35, 3.54, 14.6], [0.78, 5.88, 15.13], [0.78, 8.67, 15.71], [0.78, 3.96, 16.05], [2.35, 0.67, 16.11], [2.35, 7.01, 16.56], [0.78, 1.96, 16.78], [2.35, 4.51, 17.26], [2.35, 9.23, 18.02], [0.78, 6.67, 18.5], [2.35, 2.3, 18.72], [2.35, 5.38, 19.17], [0.78, 8.67, 19.23], [0.78, 3.96, 19.57], [0.78, 1.17, 20.15], [2.35, 8.25, 20.68], [2.35, 5.47, 21.26], [2.35, 0.75, 21.6], [0.78, 4.04, 21.66], [0.78, 7.12, 22.12], [2.35, 2.75, 22.33], [0.78, 0.2, 22.81], [0.78, 4.92, 23.55], [2.35, 7.47, 24.06], [0.78, 2.39, 24.26], [0.78, 8.76, 24.73], [2.35, 5.47, 24.74], [2.35, 0.76, 25.09], [2.35, 3.58, 25.68], [0.78, 5.86, 26.2], [0.78, 8.68, 26.81], [0.78, 3.93, 27.09], [2.35, 0.77, 27.15], [2.35, 6.98, 27.59], [0.78, 1.97, 27.57], [2.35, 4.47, 28.5], [0.78, 2.34, 46.65], [2.35, 1.77, 45.69], [0.78, 0.69, 44.85], [2.35, 3.12, 44.29], [0.78, 4.05, 43.43], [2.35, 0.26, 42.55], [0.78, 2.62, 42.07], [2.35, 1.7, 41.19], [0.78, 0.77, 40.32], [2.35, 3.12, 39.84], [0.78, 4.05, 38.97], [2.35, 0.27, 38.1], [0.78, 2.62, 37.62], [2.35, 1.7, 36.75], [0.78, 0.77, 35.88], [2.35, 3.12, 35.4], [0.78, 4.05, 34.54], [2.35, 0.27, 33.61], [0.78, 2.64, 33.15], [2.35, 1.76, 32.24], [0.78, 0.87, 31.32], [2.35, 3.21, 30.85], [0.78, 4.18, 29.94], [2.35, 9.3, 29.12], [0.78, 7.05, 46.65], [2.35, 6.48, 45.69], [0.78, 5.4, 44.85], [2.35, 7.83, 44.29], [0.78, 8.76, 43.43], [2.35, 4.98, 42.55], [0.78, 7.33, 42.07], [2.35, 6.41, 41.19], [0.78, 5.48, 40.32], [2.35, 7.83, 39.84], [0.78, 8.76, 38.97], [2.35, 4.98, 38.1], [0.78, 7.33, 37.62], [2.35, 6.41, 36.75], [0.78, 5.48, 35.88], [2.35, 7.83, 35.4], [0.78, 8.76, 34.54], [2.35, 4.93, 33.65], [0.78, 7.24, 33.28], [2.35, 6.38, 32.36], [0.78, 5.5, 31.39], [2.35, 7.96, 31.23], [0.78, 8.67, 30.22], [0.78, 7.02, 29.18]], "largest_force_eV_per_A": 0.007}, "notes_on_the_results": {"warnings": ["The joined cell has rearranged, moving an atom of F in MgF₂ by 2.6 Å, and another search could end elsewhere.", "The crystals have begun to react or mix, and the values include that. These atoms have lost at least half of their shortest bonds to their own crystal, and are bonded to the other: 1 F of MgF₂ (from Mg to Ca)."]}, "run_times": ["structure search with the learned potential PET-MAD and D3 (104 atoms): 142 s on 16 vCPUs (Intel Xeon).", "r²SCAN+rVV10 potentials and edges of a bulk crystal in our DFT code, 2 runs (6 to 28 atoms): 3 to 17 s each on 16 vCPUs (AMD EPYC, Intel Xeon).", "HSE06 band edges of a bulk crystal in our DFT code (28 atoms): 17 s on 60 vCPUs (AMD EPYC).", "HSE06 band edges of a bulk crystal in our DFT code (6 atoms): 5 s on 16 vCPUs (Intel Xeon).", "r²SCAN+rVV10 relaxation of a slab in our DFT code, 3 runs (48 to 104 atoms): 43 to 266 s each on 16 vCPUs (AMD EPYC).", "r²SCAN+rVV10 single point of a slab in our DFT code, 3 runs (48 to 104 atoms): 25 to 81 s each on 16 vCPUs (AMD EPYC)."]}